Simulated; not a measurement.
{"series": "Thermal ALD on Ru(10-11) from Ru(PhEt)(chd)", "what_changes": "the co-reactant", "about": "These values are gathered from the members' own records, and the series may have further members that aren't given here. A pair of members is compared in the methods that have both. The methods disagree on it if two put it in opposite orders, each by more than any stated margin, and it's otherwise too close to tell if one is within that margin. Signs are counted likewise. A percentage is null where the mean size is within the margin. Agreement between methods doesn't show that they're right.", "quantities": [{"quantity": "the lowest temperature at which the film grows, limited or not, in K", "methods_and_checks": ["Our own mean-field simulations of thermal ALD on one face of the film, every 25 °C from 50 to 650 °C, with rate constants from plane-wave DFT: rev-vdW-DF2's structures and vibrations, and each functional's single points. Doses are 10 Pa of the precursor for 2 s and 100 Pa of each co-reactant for 10 s. optB88-vdW is close kin to rev-vdW-DF2, and RPBE has no dispersion, which can give a molecule a false barrier to landing. The model has only the film's own surface and buries free carbon only where a quantity says so, so it can miss the decomposition that ends a real window. It assumes that by-products never return, so that an uphill cycle can run, that a dose of Si or B limits itself, and that just one layer of a compound film can react in a cycle, and mixes freely. It also assumes that H and a co-reactant's own species don't crowd the precursor's, though in DFT's layers they do. Many windows rest on that, so a note gives rev-vdW-DF2's value with shared crowding where it differs. Each cycle has its own list of steps, whose choice can change a carbon-bearing precursor's growth hundreds of times, and decide whether there is any. A full layer can jam, since a step's products need their whole size in it, which can give a false lack of growth. Growth can be very sensitive to those sizes: making one residue 7% smaller cut one cycle's a hundredfold, and giving fragments that differ only in H their own sizes, in place of one, moved some onsets by over 200 K, in several functionals alike. Growth counts as the film's where it's near its composition, the precursor doesn't go on depositing with its residues, and no one foreign solid stays favoured, with over one atom a nm² of its foreign elements on the face, through all the doses (in unlimited growth, the precursor's) of the last cycle, or of most of the last ones where they swing. One usually is after some dose, so a real film may be impure. Growth doesn't count as self-limited where a longer dose of the precursor, or of a co-reactant with Al or Zn, was found to raise the deposit steeply, to several layers. All four functionals put every checked deposition from a halide, a carbonyl or RuO4 too far uphill, by about half of its enthalpy's mean size, so a lack of growth, or etching, may be false even where they agree. This model missed our pass mark against published processes (70% of each outcome right, and temperatures within 50 K, better than guessing their median and 75% in order). So did an earlier version, whose cases guided its changes. It ran at its own doses, on flat faces, and is fitted to no case, but wasn't built blind to any. Growth counted, self-limited or not, at any temperature that the paper tried, unless one foreign solid stayed favoured. The figures are rev-vdW-DF2's. Its new cases are too few for a pass. Of 6 processes that grew the metal, it grew it in 3, but all of those are just old cases with one more dose. In 6 that grew an oxide or a nitride, it grew no metal, but nothing else either. For 7 precursors, its temperatures of decomposition were a mean 219 K from the published ones (42% of the absolute temperature; +162 K with its sign), or 120 K (23%; +40 K) if their carbon can become graphite, against 85 K for guessing their median. Many of the published ones are only upper bounds, and one is disputed. On the old cases, which are no test of the changes, it grew the metal in 19 of the 24 that did (RPBE in 4, and rev-vdW-DF2 in 2 if every adsorbate crowds every other), and wrongly in 3 of the 11 that didn't. It was off by 78 K (16%; +58 K) in 18 lowest reported temperatures of growth, against 47 K for guessing, and by 267 K (50%; +255 K) in 8 of decomposition, or 126 K (24%; +37 K) with graphite, against 86 K. Temperatures outside 50 to 650 °C count as those ends, and without graphite 9 of the 15 precursors didn't decompose below 650 °C. Most of the processes that grew the metal burn the ligands of Ru, Rh or Ir, and none confirms the model's growth from a chloride, or of a silicide or an aluminide. The model also missed our pass mark on published processes for Co, Cu, Ni, Pt, W and four nitrides, with no silicide or aluminide among them. They were listed beforehand, but the model was then changed after runs on closely related cycles, and a few weren't calculated. In rev-vdW-DF2 it grew the metal in 13 of 15 that did (7 if every adsorbate crowds every other, and 4 in RPBE), though two of those were only a Cu precursor's own decomposition. The count stayed at 13 until more of nitrogen's steps were added, which made it 14, but that came after these results had been seen, so the gain is no test. It grew the metal in just 2 of 12 more that had been set aside as poorer tests. It grew a conducting nitride in 2 of 10 that did, and only from 450 °C. Of 28 that gave an oxide, another nitride or nothing, it wrongly grew the conductor in 11 (4 with that crowding), and nothing in 14. With O₂ or O₃ as the only co-reactant, all 12 processes of Co, Cu, Ni and W really gave oxides, but it gave the metal in 7. It was off by a mean 122 K (23% of the absolute temperature; +89 K with its sign) in 11 lowest reported temperatures of growth, most of all on the nitrides, against 79 K for guessing their median. In 11 temperatures of decomposition, many only bounds and none on Cu or Ni, it was off by 264 K (51%; +264 K), or 135 K (26%; +84 K) with graphite, against 66 K. Those figures count as 650 °C the 2 that didn't grow below that, and the 7 that didn't decompose (1 with graphite)."], "members": [{"member": "CH3OH", "note": "None up to 923 K in rev-vdW-DF2, r²SCAN+rVV10, optB88-vdW and RPBE. How much of it would form wasn't calculated. The precursor's carbon has no sink in the model's main runs, so any that stays shuts the face, and limits the growth by assumption. A lack of deposition by the precursor alone, or a window's upper end, is therefore no sign that it's stable. In the other limit, if its carbon can also become graphite with no barrier, which may be too easy, the precursor alone first goes on depositing at 350 °C in rev-vdW-DF2. Only bare C atoms and chains become graphite, so any other fragments can jam the face, and delay that by over 100 K."}, {"member": "H2", "note": "None up to 923 K in rev-vdW-DF2, r²SCAN+rVV10, optB88-vdW and RPBE. How much of it would form wasn't calculated. The precursor's carbon has no sink in the model's main runs, so any that stays shuts the face, and limits the growth by assumption. A lack of deposition by the precursor alone, or a window's upper end, is therefore no sign that it's stable. In the other limit, if its carbon can also become graphite with no barrier, which may be too easy, the precursor alone first goes on depositing at 350 °C in rev-vdW-DF2. Only bare C atoms and chains become graphite, so any other fragments can jam the face, and delay that by over 100 K."}, {"member": "H2O", "note": "None up to 923 K in RPBE. With shared crowding, none. How much of it would form wasn't calculated. At 375 °C rev-vdW-DF2 favours solid C after Ru(PhEt)(chd), by 0.61 eV an atom; and RuO2 after H2O, by 0.15 eV an atom. The model keeps such atoms on top, for another dose to remove, so a real film may be less pure, or that solid. The precursor's carbon has no sink in the model's main runs, so any that stays shuts the face, and limits the growth by assumption. A lack of deposition by the precursor alone, or a window's upper end, is therefore no sign that it's stable. In the other limit, if its carbon can also become graphite with no barrier, which may be too easy, the precursor alone first goes on depositing at 350 °C in rev-vdW-DF2. Only bare C atoms and chains become graphite, so any other fragments can jam the face, and delay that by over 100 K. Growth counts as self-limited at 400 to 475 °C in optB88-vdW, but may not be saturated, since at up to 100 K less the deposit rises steeply with a longer dose."}, {"member": "HCOOH", "note": "None up to 923 K in RPBE. With shared crowding, none. How much of it would form wasn't calculated. At 400 °C rev-vdW-DF2 favours solid C after Ru(PhEt)(chd), by 0.63 eV an atom. The model keeps such atoms on top, for another dose to remove, so a real film may be less pure, or that solid. The precursor's carbon has no sink in the model's main runs, so any that stays shuts the face, and limits the growth by assumption. A lack of deposition by the precursor alone, or a window's upper end, is therefore no sign that it's stable. In the other limit, if its carbon can also become graphite with no barrier, which may be too easy, the precursor alone first goes on depositing at 350 °C in rev-vdW-DF2. Only bare C atoms and chains become graphite, so any other fragments can jam the face, and delay that by over 100 K. Growth counts as self-limited at 400 to 475 °C in optB88-vdW, but may not be saturated, since at up to 100 K less the deposit rises steeply with a longer dose. "}, {"member": "N2H4", "note": "None up to 923 K in RPBE. With shared crowding, 748 K. How much of it would form wasn't calculated. At 400 °C rev-vdW-DF2 favours solid C after Ru(PhEt)(chd), by 0.68 eV an atom. The model keeps such atoms on top, for another dose to remove, so a real film may be less pure, or that solid. The precursor's carbon has no sink in the model's main runs, so any that stays shuts the face, and limits the growth by assumption. A lack of deposition by the precursor alone, or a window's upper end, is therefore no sign that it's stable. In the other limit, if its carbon can also become graphite with no barrier, which may be too easy, the precursor alone first goes on depositing at 350 °C in rev-vdW-DF2. Only bare C atoms and chains become graphite, so any other fragments can jam the face, and delay that by over 100 K."}, {"member": "NH3", "note": "None up to 923 K in RPBE. How much of it would form wasn't calculated. The precursor's carbon has no sink in the model's main runs, so any that stays shuts the face, and limits the growth by assumption. A lack of deposition by the precursor alone, or a window's upper end, is therefore no sign that it's stable. In the other limit, if its carbon can also become graphite with no barrier, which may be too easy, the precursor alone first goes on depositing at 350 °C in rev-vdW-DF2. Only bare C atoms and chains become graphite, so any other fragments can jam the face, and delay that by over 100 K."}, {"member": "O2", "note": "None up to 923 K in RPBE. With shared crowding, none. At 300 °C rev-vdW-DF2 favours solid C after Ru(PhEt)(chd), by 0.63 eV an atom; and RuO2 after O2, by 0.68 eV an atom. The model keeps such atoms on top, for another dose to remove, so a real film may be less pure, or that solid. At 375 °C in optB88-vdW the deposit rises in step with the precursor's dose, though the precursor alone deposits almost nothing. That run has only the shared steps, and may crowd the precursor's own O, N or Si differently, so either result may be false. The precursor's carbon has no sink in the model's main runs, so any that stays shuts the face, and limits the growth by assumption. A lack of deposition by the precursor alone, or a window's upper end, is therefore no sign that it's stable. In the other limit, if its carbon can also become graphite with no barrier, which may be too easy, the precursor alone first goes on depositing at 350 °C in rev-vdW-DF2. Only bare C atoms and chains become graphite, so any other fragments can jam the face, and delay that by over 100 K. RuO3 leaves as fast as its vapour pressure in the model allows at 625 to 650 °C in r²SCAN+rVV10. That rate is an upper bound, and the pressure can be several powers of ten off, so any etching, onset or end of growth there is unsure. Growth counts as self-limited at 425 to 500 °C in optB88-vdW, but may not be saturated, since at up to 100 K less the deposit rises steeply with a longer dose. Near or below the simulated amounts of O*, DFT's layers rebuild the face or react, so their saturation is unsure, and a real face may go on reacting.", "rev-vdW-DF2": 473.0, "optB88-vdW": 473.0}, {"member": "O2 and then H2", "note": "None up to 923 K in RPBE. Perhaps lower in optB88-vdW. At 275 °C rev-vdW-DF2 favours solid C after Ru(PhEt)(chd), by 0.64 eV an atom; and RuO2 after O2, by 0.70 eV an atom. The model keeps such atoms on top, for another dose to remove, so a real film may be less pure, or that solid. The precursor's carbon has no sink in the model's main runs, so any that stays shuts the face, and limits the growth by assumption. A lack of deposition by the precursor alone, or a window's upper end, is therefore no sign that it's stable. In the other limit, if its carbon can also become graphite with no barrier, which may be too easy, the precursor alone first goes on depositing at 350 °C in rev-vdW-DF2. Only bare C atoms and chains become graphite, so any other fragments can jam the face, and delay that by over 100 K. RuO3 leaves as fast as its vapour pressure in the model allows at 625 to 650 °C in r²SCAN+rVV10. That rate is an upper bound, and the pressure can be several powers of ten off, so any etching, onset or end of growth there is unsure. Growth counts as self-limited at 75 to 150 and 400 to 475 °C in optB88-vdW, but may not be saturated, since at up to 100 K less the deposit rises steeply with a longer dose. Near or below the simulated amounts of O*, DFT's layers rebuild the face or react, so their saturation is unsure, and a real face may go on reacting.", "rev-vdW-DF2": 398.0, "r²SCAN+rVV10": 423.0}, {"member": "O3", "note": "None up to 923 K in RPBE. With shared crowding, none. At 300 °C rev-vdW-DF2 favours solid C after Ru(PhEt)(chd), by 0.63 eV an atom; and RuO2 after O3, by 0.71 eV an atom. The model keeps such atoms on top, for another dose to remove, so a real film may be less pure, or that solid. At 375 °C in optB88-vdW the deposit rises in step with the precursor's dose, though the precursor alone deposits almost nothing. That run has only the shared steps, and may crowd the precursor's own O, N or Si differently, so either result may be false. The precursor's carbon has no sink in the model's main runs, so any that stays shuts the face, and limits the growth by assumption. A lack of deposition by the precursor alone, or a window's upper end, is therefore no sign that it's stable. In the other limit, if its carbon can also become graphite with no barrier, which may be too easy, the precursor alone first goes on depositing at 350 °C in rev-vdW-DF2. Only bare C atoms and chains become graphite, so any other fragments can jam the face, and delay that by over 100 K. RuO3 leaves as fast as its vapour pressure in the model allows at 650 °C in r²SCAN+rVV10. That rate is an upper bound, and the pressure can be several powers of ten off, so any etching, onset or end of growth there is unsure. Growth counts as self-limited at 425 to 500 °C in optB88-vdW, but may not be saturated, since at up to 100 K less the deposit rises steeply with a longer dose. Near or below the simulated amounts of O*, DFT's layers rebuild the face or react, so their saturation is unsure, and a real face may go on reacting.", "rev-vdW-DF2": 473.0, "optB88-vdW": 473.0}, {"member": "O3 and then H2", "note": "None up to 923 K in RPBE. Perhaps lower in optB88-vdW. At 275 °C rev-vdW-DF2 favours solid C after Ru(PhEt)(chd), by 0.64 eV an atom; and RuO2 after O3, by 0.73 eV an atom. The model keeps such atoms on top, for another dose to remove, so a real film may be less pure, or that solid. The precursor's carbon has no sink in the model's main runs, so any that stays shuts the face, and limits the growth by assumption. A lack of deposition by the precursor alone, or a window's upper end, is therefore no sign that it's stable. In the other limit, if its carbon can also become graphite with no barrier, which may be too easy, the precursor alone first goes on depositing at 350 °C in rev-vdW-DF2. Only bare C atoms and chains become graphite, so any other fragments can jam the face, and delay that by over 100 K. RuO3 leaves as fast as its vapour pressure in the model allows at 650 °C in r²SCAN+rVV10. That rate is an upper bound, and the pressure can be several powers of ten off, so any etching, onset or end of growth there is unsure. Growth counts as self-limited at 75 to 150 and 400 to 475 °C in optB88-vdW, but may not be saturated, since at up to 100 K less the deposit rises steeply with a longer dose. Near or below the simulated amounts of O*, DFT's layers rebuild the face or react, so their saturation is unsure, and a real face may go on reacting.", "rev-vdW-DF2": 398.0, "r²SCAN+rVV10": 423.0}]}, {"quantity": "the width of the film's window of self-limited growth up to 400 °C, in K (25 for each temperature in it)", "methods_and_checks": ["Our own mean-field simulations of thermal ALD on one face of the film, every 25 °C from 50 to 650 °C, with rate constants from plane-wave DFT: rev-vdW-DF2's structures and vibrations, and each functional's single points. Doses are 10 Pa of the precursor for 2 s and 100 Pa of each co-reactant for 10 s. optB88-vdW is close kin to rev-vdW-DF2, and RPBE has no dispersion, which can give a molecule a false barrier to landing. The model has only the film's own surface and buries free carbon only where a quantity says so, so it can miss the decomposition that ends a real window. It assumes that by-products never return, so that an uphill cycle can run, that a dose of Si or B limits itself, and that just one layer of a compound film can react in a cycle, and mixes freely. It also assumes that H and a co-reactant's own species don't crowd the precursor's, though in DFT's layers they do. Many windows rest on that, so a note gives rev-vdW-DF2's value with shared crowding where it differs. Each cycle has its own list of steps, whose choice can change a carbon-bearing precursor's growth hundreds of times, and decide whether there is any. A full layer can jam, since a step's products need their whole size in it, which can give a false lack of growth. Growth can be very sensitive to those sizes: making one residue 7% smaller cut one cycle's a hundredfold, and giving fragments that differ only in H their own sizes, in place of one, moved some onsets by over 200 K, in several functionals alike. Growth counts as the film's where it's near its composition, the precursor doesn't go on depositing with its residues, and no one foreign solid stays favoured, with over one atom a nm² of its foreign elements on the face, through all the doses (in unlimited growth, the precursor's) of the last cycle, or of most of the last ones where they swing. One usually is after some dose, so a real film may be impure. Growth doesn't count as self-limited where a longer dose of the precursor, or of a co-reactant with Al or Zn, was found to raise the deposit steeply, to several layers. All four functionals put every checked deposition from a halide, a carbonyl or RuO4 too far uphill, by about half of its enthalpy's mean size, so a lack of growth, or etching, may be false even where they agree. This model missed our pass mark against published processes (70% of each outcome right, and temperatures within 50 K, better than guessing their median and 75% in order). So did an earlier version, whose cases guided its changes. It ran at its own doses, on flat faces, and is fitted to no case, but wasn't built blind to any. Growth counted, self-limited or not, at any temperature that the paper tried, unless one foreign solid stayed favoured. The figures are rev-vdW-DF2's. Its new cases are too few for a pass. Of 6 processes that grew the metal, it grew it in 3, but all of those are just old cases with one more dose. In 6 that grew an oxide or a nitride, it grew no metal, but nothing else either. For 7 precursors, its temperatures of decomposition were a mean 219 K from the published ones (42% of the absolute temperature; +162 K with its sign), or 120 K (23%; +40 K) if their carbon can become graphite, against 85 K for guessing their median. Many of the published ones are only upper bounds, and one is disputed. On the old cases, which are no test of the changes, it grew the metal in 19 of the 24 that did (RPBE in 4, and rev-vdW-DF2 in 2 if every adsorbate crowds every other), and wrongly in 3 of the 11 that didn't. It was off by 78 K (16%; +58 K) in 18 lowest reported temperatures of growth, against 47 K for guessing, and by 267 K (50%; +255 K) in 8 of decomposition, or 126 K (24%; +37 K) with graphite, against 86 K. Temperatures outside 50 to 650 °C count as those ends, and without graphite 9 of the 15 precursors didn't decompose below 650 °C. Most of the processes that grew the metal burn the ligands of Ru, Rh or Ir, and none confirms the model's growth from a chloride, or of a silicide or an aluminide. The model also missed our pass mark on published processes for Co, Cu, Ni, Pt, W and four nitrides, with no silicide or aluminide among them. They were listed beforehand, but the model was then changed after runs on closely related cycles, and a few weren't calculated. In rev-vdW-DF2 it grew the metal in 13 of 15 that did (7 if every adsorbate crowds every other, and 4 in RPBE), though two of those were only a Cu precursor's own decomposition. The count stayed at 13 until more of nitrogen's steps were added, which made it 14, but that came after these results had been seen, so the gain is no test. It grew the metal in just 2 of 12 more that had been set aside as poorer tests. It grew a conducting nitride in 2 of 10 that did, and only from 450 °C. Of 28 that gave an oxide, another nitride or nothing, it wrongly grew the conductor in 11 (4 with that crowding), and nothing in 14. With O₂ or O₃ as the only co-reactant, all 12 processes of Co, Cu, Ni and W really gave oxides, but it gave the metal in 7. It was off by a mean 122 K (23% of the absolute temperature; +89 K with its sign) in 11 lowest reported temperatures of growth, most of all on the nitrides, against 79 K for guessing their median. In 11 temperatures of decomposition, many only bounds and none on Cu or Ni, it was off by 264 K (51%; +264 K), or 135 K (26%; +84 K) with graphite, against 66 K. Those figures count as 650 °C the 2 that didn't grow below that, and the 7 that didn't decompose (1 with graphite)."], "members": [{"member": "CH3OH", "note": "The precursor's carbon has no sink in the model's main runs, so any that stays shuts the face, and limits the growth by assumption. A lack of deposition by the precursor alone, or a window's upper end, is therefore no sign that it's stable. In the other limit, if its carbon can also become graphite with no barrier, which may be too easy, the precursor alone first goes on depositing at 350 °C in rev-vdW-DF2. Only bare C atoms and chains become graphite, so any other fragments can jam the face, and delay that by over 100 K.", "rev-vdW-DF2": 0.0, "r²SCAN+rVV10": 0.0, "optB88-vdW": 0.0, "RPBE": 0.0}, {"member": "H2", "note": "The precursor's carbon has no sink in the model's main runs, so any that stays shuts the face, and limits the growth by assumption. A lack of deposition by the precursor alone, or a window's upper end, is therefore no sign that it's stable. In the other limit, if its carbon can also become graphite with no barrier, which may be too easy, the precursor alone first goes on depositing at 350 °C in rev-vdW-DF2. Only bare C atoms and chains become graphite, so any other fragments can jam the face, and delay that by over 100 K.", "rev-vdW-DF2": 0.0, "r²SCAN+rVV10": 0.0, "optB88-vdW": 0.0, "RPBE": 0.0}, {"member": "H2O", "note": "With shared crowding, 0 K. The precursor's own deposition leaves 25 K of rev-vdW-DF2's window if its carbon can also become graphite with no barrier. At 375 °C rev-vdW-DF2 favours solid C after Ru(PhEt)(chd), by 0.61 eV an atom; and RuO2 after H2O, by 0.15 eV an atom. The model keeps such atoms on top, for another dose to remove, so a real film may be less pure, or that solid. The precursor's carbon has no sink in the model's main runs, so any that stays shuts the face, and limits the growth by assumption. A lack of deposition by the precursor alone, or a window's upper end, is therefore no sign that it's stable. In the other limit, if its carbon can also become graphite with no barrier, which may be too easy, the precursor alone first goes on depositing at 350 °C in rev-vdW-DF2. Only bare C atoms and chains become graphite, so any other fragments can jam the face, and delay that by over 100 K. Growth counts as self-limited at 400 to 475 °C in optB88-vdW, but may not be saturated, since at up to 100 K less the deposit rises steeply with a longer dose.", "RPBE": 0.0}, {"member": "HCOOH", "note": "With shared crowding, 0 K. The precursor's own deposition leaves 0 K of rev-vdW-DF2's window if its carbon can also become graphite with no barrier. At 400 °C rev-vdW-DF2 favours solid C after Ru(PhEt)(chd), by 0.63 eV an atom. The model keeps such atoms on top, for another dose to remove, so a real film may be less pure, or that solid. The precursor's carbon has no sink in the model's main runs, so any that stays shuts the face, and limits the growth by assumption. A lack of deposition by the precursor alone, or a window's upper end, is therefore no sign that it's stable. In the other limit, if its carbon can also become graphite with no barrier, which may be too easy, the precursor alone first goes on depositing at 350 °C in rev-vdW-DF2. Only bare C atoms and chains become graphite, so any other fragments can jam the face, and delay that by over 100 K. Growth counts as self-limited at 400 to 475 °C in optB88-vdW, but may not be saturated, since at up to 100 K less the deposit rises steeply with a longer dose. ", "r²SCAN+rVV10": 0.0, "RPBE": 0.0}, {"member": "N2H4", "note": "With shared crowding, 0 K. The precursor's own deposition leaves 0 K of rev-vdW-DF2's window if its carbon can also become graphite with no barrier. At 400 °C rev-vdW-DF2 favours solid C after Ru(PhEt)(chd), by 0.68 eV an atom. The model keeps such atoms on top, for another dose to remove, so a real film may be less pure, or that solid. The precursor's carbon has no sink in the model's main runs, so any that stays shuts the face, and limits the growth by assumption. A lack of deposition by the precursor alone, or a window's upper end, is therefore no sign that it's stable. In the other limit, if its carbon can also become graphite with no barrier, which may be too easy, the precursor alone first goes on depositing at 350 °C in rev-vdW-DF2. Only bare C atoms and chains become graphite, so any other fragments can jam the face, and delay that by over 100 K.", "r²SCAN+rVV10": 0.0, "optB88-vdW": 0.0, "RPBE": 0.0}, {"member": "NH3", "note": "The precursor's carbon has no sink in the model's main runs, so any that stays shuts the face, and limits the growth by assumption. A lack of deposition by the precursor alone, or a window's upper end, is therefore no sign that it's stable. In the other limit, if its carbon can also become graphite with no barrier, which may be too easy, the precursor alone first goes on depositing at 350 °C in rev-vdW-DF2. Only bare C atoms and chains become graphite, so any other fragments can jam the face, and delay that by over 100 K.", "rev-vdW-DF2": 0.0, "r²SCAN+rVV10": 0.0, "optB88-vdW": 0.0, "RPBE": 0.0}, {"member": "O2", "note": "With shared crowding, 0 K. The precursor's own deposition leaves 175 K of rev-vdW-DF2's window if its carbon can also become graphite with no barrier. At 300 °C rev-vdW-DF2 favours solid C after Ru(PhEt)(chd), by 0.63 eV an atom; and RuO2 after O2, by 0.68 eV an atom. The model keeps such atoms on top, for another dose to remove, so a real film may be less pure, or that solid. At 375 °C in optB88-vdW the deposit rises in step with the precursor's dose, though the precursor alone deposits almost nothing. That run has only the shared steps, and may crowd the precursor's own O, N or Si differently, so either result may be false. The precursor's carbon has no sink in the model's main runs, so any that stays shuts the face, and limits the growth by assumption. A lack of deposition by the precursor alone, or a window's upper end, is therefore no sign that it's stable. In the other limit, if its carbon can also become graphite with no barrier, which may be too easy, the precursor alone first goes on depositing at 350 °C in rev-vdW-DF2. Only bare C atoms and chains become graphite, so any other fragments can jam the face, and delay that by over 100 K. RuO3 leaves as fast as its vapour pressure in the model allows at 625 to 650 °C in r²SCAN+rVV10. That rate is an upper bound, and the pressure can be several powers of ten off, so any etching, onset or end of growth there is unsure. Growth counts as self-limited at 425 to 500 °C in optB88-vdW, but may not be saturated, since at up to 100 K less the deposit rises steeply with a longer dose. Near or below the simulated amounts of O*, DFT's layers rebuild the face or react, so their saturation is unsure, and a real face may go on reacting.", "rev-vdW-DF2": 225.0, "r²SCAN+rVV10": 200.0, "optB88-vdW": 175.0, "RPBE": 0.0}, {"member": "O2 and then H2", "note": "With shared crowding, 0 K. The precursor's own deposition leaves 250 K of rev-vdW-DF2's window if its carbon can also become graphite with no barrier. At 275 °C rev-vdW-DF2 favours solid C after Ru(PhEt)(chd), by 0.64 eV an atom; and RuO2 after O2, by 0.70 eV an atom. The model keeps such atoms on top, for another dose to remove, so a real film may be less pure, or that solid. The precursor's carbon has no sink in the model's main runs, so any that stays shuts the face, and limits the growth by assumption. A lack of deposition by the precursor alone, or a window's upper end, is therefore no sign that it's stable. In the other limit, if its carbon can also become graphite with no barrier, which may be too easy, the precursor alone first goes on depositing at 350 °C in rev-vdW-DF2. Only bare C atoms and chains become graphite, so any other fragments can jam the face, and delay that by over 100 K. RuO3 leaves as fast as its vapour pressure in the model allows at 625 to 650 °C in r²SCAN+rVV10. That rate is an upper bound, and the pressure can be several powers of ten off, so any etching, onset or end of growth there is unsure. Growth counts as self-limited at 75 to 150 and 400 to 475 °C in optB88-vdW, but may not be saturated, since at up to 100 K less the deposit rises steeply with a longer dose. Near or below the simulated amounts of O*, DFT's layers rebuild the face or react, so their saturation is unsure, and a real face may go on reacting.", "rev-vdW-DF2": 300.0, "r²SCAN+rVV10": 275.0, "RPBE": 0.0}, {"member": "O3", "note": "With shared crowding, 0 K. The precursor's own deposition leaves 175 K of rev-vdW-DF2's window if its carbon can also become graphite with no barrier. At 300 °C rev-vdW-DF2 favours solid C after Ru(PhEt)(chd), by 0.63 eV an atom; and RuO2 after O3, by 0.71 eV an atom. The model keeps such atoms on top, for another dose to remove, so a real film may be less pure, or that solid. At 375 °C in optB88-vdW the deposit rises in step with the precursor's dose, though the precursor alone deposits almost nothing. That run has only the shared steps, and may crowd the precursor's own O, N or Si differently, so either result may be false. The precursor's carbon has no sink in the model's main runs, so any that stays shuts the face, and limits the growth by assumption. A lack of deposition by the precursor alone, or a window's upper end, is therefore no sign that it's stable. In the other limit, if its carbon can also become graphite with no barrier, which may be too easy, the precursor alone first goes on depositing at 350 °C in rev-vdW-DF2. Only bare C atoms and chains become graphite, so any other fragments can jam the face, and delay that by over 100 K. RuO3 leaves as fast as its vapour pressure in the model allows at 650 °C in r²SCAN+rVV10. That rate is an upper bound, and the pressure can be several powers of ten off, so any etching, onset or end of growth there is unsure. Growth counts as self-limited at 425 to 500 °C in optB88-vdW, but may not be saturated, since at up to 100 K less the deposit rises steeply with a longer dose. Near or below the simulated amounts of O*, DFT's layers rebuild the face or react, so their saturation is unsure, and a real face may go on reacting.", "rev-vdW-DF2": 225.0, "r²SCAN+rVV10": 200.0, "optB88-vdW": 175.0, "RPBE": 0.0}, {"member": "O3 and then H2", "note": "With shared crowding, 0 K. The precursor's own deposition leaves 250 K of rev-vdW-DF2's window if its carbon can also become graphite with no barrier. At 275 °C rev-vdW-DF2 favours solid C after Ru(PhEt)(chd), by 0.64 eV an atom; and RuO2 after O3, by 0.73 eV an atom. The model keeps such atoms on top, for another dose to remove, so a real film may be less pure, or that solid. The precursor's carbon has no sink in the model's main runs, so any that stays shuts the face, and limits the growth by assumption. A lack of deposition by the precursor alone, or a window's upper end, is therefore no sign that it's stable. In the other limit, if its carbon can also become graphite with no barrier, which may be too easy, the precursor alone first goes on depositing at 350 °C in rev-vdW-DF2. Only bare C atoms and chains become graphite, so any other fragments can jam the face, and delay that by over 100 K. RuO3 leaves as fast as its vapour pressure in the model allows at 650 °C in r²SCAN+rVV10. That rate is an upper bound, and the pressure can be several powers of ten off, so any etching, onset or end of growth there is unsure. Growth counts as self-limited at 75 to 150 and 400 to 475 °C in optB88-vdW, but may not be saturated, since at up to 100 K less the deposit rises steeply with a longer dose. Near or below the simulated amounts of O*, DFT's layers rebuild the face or react, so their saturation is unsure, and a real face may go on reacting.", "rev-vdW-DF2": 300.0, "r²SCAN+rVV10": 275.0, "RPBE": 0.0}]}]}